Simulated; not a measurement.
{"reaction": "Ru(CH2CHCH2)2 + HCl → RuH(CH2CHCH2)2Cl", "what": "Oxidative addition in the gas: the metal inserts into the Cl–H bond of HCl.", "abbreviations": {"CH2CHCH2": "allyl"}, "about": "One reaction of two uncharged molecules in the gas. The first is a precursor for atomic layer or chemical vapour deposition, a fragment of one or the product of its earlier exchanges, and the other a co-reactant, etchant, by-product or radical that it may meet. Such reactions run where doses overlap, and are only analogues of those on a surface. The reaction was listed by rule, so the same pair may react faster in another way, and its molecules may never have been made. Each is taken as a monomer, though some, such as BH3 and many of Al's, dimerise. Formulas show which atoms are joined, and no multiple bonds.", "method": {"program": "PySCF 2.15.1, in Gaussian basis sets with density fitting. Elements beyond Kr have scalar-relativistic core potentials, and lighter ones no relativity.", "search": "The learned potential OrbMol-v2 searched each molecule's shapes, conformers and spins. It sought the path from random guesses with the bonds half made, and by drawing the free molecules together, and followed each saddle down on both sides. Isomers of one complex are taken to interconvert freely.", "structures": "The lowest few forms of each molecule and the lowest path's saddles were relaxed in ωB97X-D3(BJ), in def2-TZVP with def2-SVP on C and H. So were that path's intermediates, and the reactants' complex and the deepest one where the potential binds them by over 34 kJ/mol, in one whole spin. That functional also gave the harmonic vibrations (by finite differences), the dipoles, the Mayer bond orders and the Hirshfeld charges, whose free atoms are spherical, spin-restricted Hartree–Fock ones.", "energies": "Single points on those structures in def2-TZVPD, with no counterpoise correction. ωB97M-V is the main method, and each molecule has the spin that is lowest in it. Open shells are unrestricted, and so is a singlet saddle, pair's complex or molecule with a partly filled d shell, where ωB97X-D3(BJ) finds that lower. Those states were tested for stability only in that functional, from which the others start. The d⁰ molecules of Cr, Ru and Os were tested too, unless a doubt says otherwise, but are taken as open shells only where all four functionals prefer that by 8 kJ/mol or more, since exact exchange favours it. Other singlet molecules are restricted and untested. r²SCAN has no exact exchange, and usually puts barriers too low. Spin–orbit coupling is left out, but for the levels of free O, OH and halogen atoms, which are from separate first-order PBE0 runs in our DFT code.", "CCSD(T)": "On restricted Hartree–Fock orbitals with a frozen core, in def2-TZVPP, plus MP2's change on going to def2-QZVPP. It isn't extrapolated to a complete basis. Transition metals' outer s and p shells, and the d shells of Ga to Br and In to I, are correlated in these valence bases with no counterpoise correction, which overbinds their saddles and complexes (by up to 26 kJ/mol, or 39%, in a few tests in MP2).", "thermal_terms": "Ideal gases at 1 bar, of rigid rotors with unscaled harmonic vibrations, each in one conformer. The entropy of modes under about 100 cm⁻¹ is damped by Grimme's formula. All the methods share these terms.", "rates": "Transition-state theory from the free reactants over each saddle, with Eckart's tunnelling. That is in series with their meeting, as hard spheres 5 Å across, and with the products' parting, by detailed balance with such a meeting (or for a single product, with its falling apart at kT/h). They're forward rates, in the limit of high pressure, with any complex in a steady state. An error of 10 kJ/mol changes one eightfold at 300 °C. The shared entropies' error can be tenfold too, and isn't in the spread."}, "known_errors": ["Against measurements on small molecules, ωB97M-V missed three of our five marks. Its reaction enthalpies are off by 7 kJ/mol on average (8%) in 27 cases with no transition metal, which passed, and by 20 (24%) in 14 with one, which missed. Its 16 rates of abstraction are off threefold on average, which passed. Its 12 other rates are off twentyfold, and their changes between like cases by 106%, which missed. The worst are its only two of transition metals: Ti(NMe2)4 with NH3 is ten million times too slow, for no known reason, and Fe(CO)4 with H2, which changes spin, 20,000 times too fast. Its 20 activation energies are off by 7 kJ/mol (42%), which missed. In that order CCSD(T), which lacks that Ti case, is off by 6%, 16%, elevenfold, eightfold and 21%. Four more cases have no calculated rate. Nearly all the rates are of silanes and germanes, and none is of Mo, W, Ru, Rh or Ir, nor of an exchange between centres, a silylation, an addition to an oxo or a transfer of O.", "In 47 random cases with a rate, most of them small, a separate search from other random starts gave one over ten times higher in 1 (2%), by 300,000 times, and over ten times lower in 2.", "DFT refines only the potential's lowest saddle for a stage, unless that fails. "], "molecules": {"Ru(CH2CHCH2)2": {"spin": "singlet", "other_spins_over_it_kJ_mol": {"triplet": {"ωB97M-V": 5.4, "PW6B95-D3(BJ)": 14.0, "PBE0-D3(BJ)": 3.5, "r²SCAN-D4": 4.9}}, "charges_e": ["Ru +0.36"], "dipole_D": 0.32, "symmetry_number": 2}, "HCl": {"spin": "singlet", "reacting_bonds": ["Cl–H 1.28 Å, order 0.99"], "charges_e": ["Cl -0.13"], "dipole_D": 1.26, "symmetry_number": 1}, "RuH(CH2CHCH2)2Cl": {"spin": "singlet", "reacting_bonds": ["Ru–Cl 2.34 Å, order 0.84", "Ru–H 1.52 Å, order 0.94"], "charges_e": ["Ru +0.40"], "dipole_D": 5.14, "symmetry_number": 1}}, "the_parted_bond_in_the_product": "Cl–H 2.82 Å, order 0.03", "reaction_enthalpy_at_298_K_kJ_mol": {"ωB97M-V": -127.1, "PW6B95-D3(BJ)": -124.6, "PBE0-D3(BJ)": -130.9, "r²SCAN-D4": -149.9, "CCSD(T)": -139.5, "range": "25.3 kJ/mol, 19% of their mean size", "signs": "agree"}, "of_which_zero_point_kJ_mol": 17.2, "reaction_entropy_at_298_K_J_mol_K": -146.0, "ωB97M-V_reaction_free_energy_at_1_bar_kJ_mol": {"100 °C": -72.4, "200 °C": -57.3, "300 °C": -42.3, "400 °C": -27.3}, "paths": [{"whole_spin": "singlet", "tries": 88, "path": "The lowest found. A lower one may exist.", "stages": [{"no_barrier": "On the potential the free reactants can fall together into the product with no barrier. ωB97X-D3(BJ) single points at 22 places on that approach, from +8 to -141 kJ/mol over those molecules in their lowest spins, show none over 4 kJ/mol, though one between two of them wouldn't show, and that functional and basis tend to bind more than ωB97M-V does."}], "lowest_complexes_found": [{"what": "the reactants' complex", "enthalpy_over_the_free_reactants_at_298_K_kJ_mol": {"ωB97M-V": -40.2, "PW6B95-D3(BJ)": -36.8, "PBE0-D3(BJ)": -40.7, "r²SCAN-D4": -42.5, "range": "5.7 kJ/mol, 14% of their mean size", "signs": "agree"}, "entropy_at_298_K_J_mol_K": -132.6, "parting": ["Cl–H 1.29 Å, order 0.94"], "forming": ["Ru–Cl 2.47 Å, order 0.35", "Ru–H 3.09 Å, order 0.00"], "charge_on_the_first_reactants_atoms_e": -0.17}]}], "rates": {"no_saddle": "The methods enter only by the reaction's free energy, so their agreement says nothing of the rate's error.", "°C": [100, 200, 300, 400], "log10_rate_constant_cm3_per_molecule_and_s": {"hard spheres": [-9.4, -9.3, -9.3, -9.3]}, "ωB97M-V_log10_chance_per_collision": [0.0, 0.0, 0.0, 0.0], "ωB97M-V_limited_at_300_°C_by": "the reactants' meeting, so this is only a ceiling, and the need to line up can make the real rate far lower"}, "doubts": ["A single product has to lose its energy in collisions, so at a reactor's low pressure the rate can be far lower, or the product may fall apart in another way.", "Some of these results are doubtful; see the notes after them."], "notes_on_the_results": {"doubts": ["In ωB97X-D3(BJ) RuH(CH2CHCH2)2Cl has a singlet form at least 53 kJ/mol lower, in which a new C–H bond has formed, so it may not last."]}, "run_times": ["search over shapes, conformers and spins, with the learned potential OrbMol-v2, 3 runs (2 to 19 atoms): 10 to 146 s each on 4 vCPUs (AMD EPYC).", "ωB97X-D3(BJ) relaxations and vibrations, and single points in four functionals, in PySCF, 2 runs (17 to 19 atoms): 1,658 to 2,439 s each on 8 vCPUs (Intel Xeon).", "ωB97X-D3(BJ) relaxations and vibrations, and single points in four functionals, in PySCF (2 atoms): 8 s on 4 vCPUs (AMD EPYC).", "search for a reaction's path, with the learned potential OrbMol-v2 (19 atoms): 598 s on 16 vCPUs (AMD EPYC).", "ωB97X-D3(BJ) single points along a path, in PySCF (19 atoms): 534 s on 8 vCPUs (AMD EPYC).", "ωB97X-D3(BJ) relaxation of a complex, its vibrations, and single points in four functionals, in PySCF (19 atoms): 1,391 s on 8 vCPUs (Intel Xeon).", "CCSD(T) in a triple-zeta basis, and MP2 in that and a quadruple-zeta one, in PySCF, 2 runs (17 to 19 atoms): 2,769 to 8,087 s each on 32 vCPUs (AMD EPYC).", "CCSD(T) in a triple-zeta basis, and MP2 in that and a quadruple-zeta one, in PySCF (2 atoms): 4 s on 4 vCPUs (AMD EPYC).", "ωB97X-D3(BJ) relaxations and vibrations, and single points in four functionals, in PySCF (19 atoms): 814 s on 16 vCPUs (Intel Xeon)."]}